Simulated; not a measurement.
{"material": "F-43m AlAs(110) on Fd-3m Ge(110)", "family": "junctions of semiconductors and insulators", "design": {"substrate": "Ge", "film": "AlAs", "fit": 1}, "method": "One abrupt interface between two stoichiometric slabs in vacuum, at 0 K, with the film strained to the substrate. Indices are on the axes of each space group's standard setting. Each crystal was relaxed beforehand in r²SCAN+rVV10 in VASP. The learned potential PET-MAD ranked its faces and endings, and with D3 chose the arrangement, and but for magnetic metals and some other magnets set the film's thinning and inner displacements and each slab's far face, which DFT holds as they are. r²SCAN+rVV10 in our DFT code (PAW, 480 eV, dipole correction) relaxed up to 6 Å on each side of the interface, and the same atoms of each slab alone, for up to three pairs of endings. The values are those of the pair with the highest work of separation less the cost of its two cuts, which is the potential's less what the bare slabs gain in DFT. Band edges are those of the unstrained bulk crystals in HSE06, plus any spin–orbit shift from r²SCAN in VASP, lined up by the atoms' potentials in each slab's middle, and followed to the interface along any field there.", "check_against_measurements": {"summary": "The valence offsets were compared with published measurements on 103 pairs, whatever face was measured, and the conduction offsets on 40, many of them derived from measured gaps. They were 0.91 and 0.93 eV off (root mean square). Half of the valence offsets were within 0.38 eV, but 19 missed by over 1 eV, and the worst by 3.9 eV. Sorted afterwards, those with a face that is said to be made neutral by a partly filled plane, or with a warning of a field, did no better than predicting no change, and those with a gap of over 6 eV were about 1.2 eV off. The work and the dipole are unchecked. About a fifth of the library was added after this comparison: most of its magnets, ordered alloys and semimetals, every crystal of over 24 atoms, and those with Pr, Nd or a noble gas.", "properties": {"valence offset": {"bar": "missed, with a mean error in a change of 0.92 eV, against a bar of 0.35 and 1.76 for predicting no change", "least_change_taken_as_resolved": "0.95 eV"}, "conduction offset": {"bar": "missed, with a mean error in a change of 0.70 eV, against a bar of 0.35 and 1.42 for predicting no change", "least_change_taken_as_resolved": "0.95 eV"}}}, "known_limit": "Our DFT code often warns that a k-mesh, which is shifted off Γ, lacks the crystal's symmetry. For 107 bulk crystals with that warning, the HSE06 gaps were within 0.1 eV of VASP's. Its effect on the slabs is untested.", "warnings": ["Nothing tests how far the two crystals would react in time, or whether this interface could be grown. Other faces, endings or oxygen contents can give very different values."], "substrate": {"formula": "Ge", "space_group": "Fd-3m", "lattice_lengths_A": [5.658, 5.658, 5.658], "face": "(110)", "cells_in_the_ending": 1, "outer_planes_before_relaxing": "Ge₂, Ge₂ at 2.0 Å", "hse06_gap_eV": 0.67, "r2scan_rvv10_gap_without_spin_orbit_coupling_eV": 0.44, "spin_orbit_coupling_included": true, "bare_ionisation_energy_eV": 4.73, "bare_electron_affinity_eV": 4.06}, "film": {"formula": "AlAs", "space_group": "F-43m", "lattice_lengths_A": [5.667, 5.667, 5.667], "face": "(110)", "cells_in_the_ending": 1, "outer_planes_before_relaxing": "AlAs, AlAs at 2.0 Å", "on_the_relaxed_bare_face": "each element's outermost atom lies at a depth of 0.0 Å for As and 0.7 Å for Al", "note": "The lattice lengths are the unstrained crystal's, and the bare levels the strained film's.", "hse06_gap_eV": 1.98, "r2scan_rvv10_gap_without_spin_orbit_coupling_eV": 1.76, "spin_orbit_coupling_included": true, "bare_ionisation_energy_eV": 5.73, "bare_electron_affinity_eV": 3.75}, "fit": "1 cell of AlAs(110) on 1 of Ge(110), with [1-10] along [1-10], in 22.6 Å² and 42 atoms; the film is strained by −0.2% and −0.2% in the plane and +0.2% along its normal", "values": {"valence_offset_eV": -1.29, "conduction_offset_eV": 0.02, "work_of_separation_J_per_m2": 2.11, "shortest_distance_across_A": 2.47, "interface_dipole_eV": -0.29, "alignment": "between types I and II, as the two conduction edges are nearly level"}, "standard_errors": {}, "definitions": {"valence_offset_eV": "The film's valence edge less the substrate's.", "conduction_offset_eV": "The film's conduction edge less the substrate's.", "work_of_separation_J_per_m2": "The energy to part the interface into two relaxed slabs, with the film still strained.", "shortest_distance_across_A": "The shortest distance between an atom of the substrate and one of the film.", "interface_dipole_eV": "How far joining raises the film's levels against the substrate's, from where a common vacuum level puts them."}, "search": ["the learned potential PET-MAD, with D3's dispersion, relaxed 32 placings, and has a work of separation of 2.18 J/m² for this one", "Ge ends, before relaxing and in one cell of its face, in Ge₂, Ge₂ at 2.0 Å", "AlAs ends, before relaxing and in one cell of its face, in AlAs, AlAs at 2.0 Å", "the far face of Ge, away from the interface, is capped with hydrogen, which the count of atoms includes"], "other_endings": [], "bonding": "shortest distance across 2.47 Å (Al–Ge, the film's atom first); contacts within 1.17 times their covalent radii and 0.7 Å of both atoms' shortest: Al–Ge 4.4 per nm² at 2.47 Å, As–Ge 4.4 per nm² at 2.47 Å", "structure": {"cell_A": [[4.001, 0.0, 0.0], [0.0, 5.658, 0.0], [0.0, 0.0, 53.76]], "symbols": "Ge Ge Ge Ge Ge Ge Ge Ge Ge Ge Ge Ge Ge Ge Ge Ge Ge Ge Ge Ge Ge Ge H H Al As Al As Al As Al As Al As Al As Al As Al As Al As", "substrate_atoms": 24, "positions_from_the_learned_potential_A": [[2.0, 4.23, 8.38], [0.0, 2.85, 8.38], [0.0, 1.42, 10.36], [2.0, 0.0, 10.36], [2.0, 4.25, 12.36], [0.0, 2.83, 12.36], [0.0, 1.41, 14.36], [2.0, 5.66, 14.36], [2.0, 4.24, 16.36], [0.0, 2.83, 16.36], [0.0, 1.41, 18.36], [2.0, 0.0, 18.36], [2.0, 4.24, 20.36], [0.0, 2.83, 20.36], [0.0, 1.41, 22.36], [2.0, 5.66, 22.36], [2.0, 4.24, 24.36], [4.0, 2.82, 24.37], [4.0, 1.4, 26.37], [1.99, 5.64, 26.37], [2.0, 4.31, 28.41], [4.0, 2.91, 28.32], [2.0, 5.14, 7.14], [0.01, 1.94, 7.14], [1.99, 0.63, 45.93], [3.99, 1.79, 46.62], [3.99, 3.02, 44.5], [1.99, 4.44, 44.38], [1.99, 0.22, 42.38], [3.99, 1.65, 42.42], [3.99, 3.03, 40.39], [1.99, 4.44, 40.39], [1.99, 0.2, 38.38], [3.99, 1.62, 38.38], [3.99, 3.03, 36.38], [1.99, 4.44, 36.38], [1.99, 0.2, 34.39], [3.99, 1.61, 34.37], [3.99, 3.04, 32.38], [1.99, 4.44, 32.39], [1.99, 0.15, 30.38], [4.0, 1.58, 30.39]], "relaxed_positions_A": [[2.0, 4.23, 8.38], [0.0, 2.85, 8.38], [0.0, 1.42, 10.36], [2.0, 0.0, 10.36], [2.0, 4.25, 12.36], [0.0, 2.83, 12.36], [0.0, 1.41, 14.36], [2.0, 5.66, 14.36], [2.0, 4.24, 16.36], [0.0, 2.83, 16.36], [0.0, 1.41, 18.36], [2.0, 0.0, 18.36], [2.0, 4.24, 20.36], [0.0, 2.83, 20.36], [0.0, 1.41, 22.36], [2.0, 5.66, 22.36], [2.0, 4.25, 24.36], [4.0, 2.83, 24.36], [4.0, 1.41, 26.36], [2.0, 5.65, 26.36], [2.0, 4.32, 28.4], [4.0, 2.91, 28.31], [2.0, 5.14, 7.14], [0.01, 1.94, 7.14], [1.99, 0.62, 45.96], [3.99, 1.78, 46.64], [4.0, 3.01, 44.52], [2.0, 4.43, 44.4], [1.99, 0.21, 42.4], [3.99, 1.64, 42.44], [3.99, 3.02, 40.42], [1.99, 4.44, 40.42], [1.99, 0.19, 38.41], [3.99, 1.61, 38.41], [3.99, 3.02, 36.4], [1.99, 4.44, 36.4], [1.99, 0.19, 34.4], [3.99, 1.61, 34.39], [3.99, 3.03, 32.38], [1.99, 4.44, 32.41], [1.99, 0.15, 30.37], [3.99, 1.58, 30.39]], "largest_force_eV_per_A": 0.012}, "run_times": ["structure search with the learned potential PET-MAD and D3 (42 atoms): 103 s on 16 vCPUs (AMD EPYC).", "r²SCAN+rVV10 potentials and edges of a bulk crystal in our DFT code, 2 runs (2 atoms): 3 to 4 s each on 16 vCPUs (AMD EPYC).", "HSE06 band edges of a bulk crystal in our DFT code, 2 runs (2 atoms): 4 to 6 s each on 16 vCPUs (AMD EPYC).", "r²SCAN+rVV10 relaxation of a slab in our DFT code, 3 runs (18 to 42 atoms): 21 to 52 s each on 16 vCPUs (AMD EPYC).", "r²SCAN+rVV10 single point of a slab in our DFT code, 3 runs (18 to 42 atoms): 8 to 25 s each on 16 vCPUs (AMD EPYC, Intel Xeon)."]}